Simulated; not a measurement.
{"material": "P6₃/m Si₃N₄(10-10) on Pnma NdRhO₃(001)", "family": "junctions of semiconductors and insulators", "design": {"substrate": "NdRhO3", "film": "Si3N4", "fit": 1}, "method": "One abrupt interface between two stoichiometric slabs in vacuum, at 0 K, with the film strained to the substrate. Indices are on the axes of each space group's standard setting. Each crystal was relaxed beforehand in r²SCAN+rVV10 in VASP. The learned potential PET-MAD ranked its faces and endings, and with D3 chose the arrangement, and but for magnetic metals and some other magnets set the film's thinning and inner displacements and each slab's far face, which DFT holds as they are. r²SCAN+rVV10 in our DFT code (PAW, 480 eV, dipole correction) relaxed up to 6 Å on each side of the interface, and the same atoms of each slab alone, for up to three pairs of endings. The values are those of the pair with the highest work of separation less the cost of its two cuts, which is the potential's less what the bare slabs gain in DFT. Band edges are those of the unstrained bulk crystals in HSE06, plus any spin–orbit shift from r²SCAN in VASP, lined up by the atoms' potentials in each slab's middle, and followed to the interface along any field there.", "check_against_measurements": {"summary": "The valence offsets were compared with published measurements on 103 pairs, whatever face was measured, and the conduction offsets on 40, many of them derived from measured gaps. They were 0.91 and 0.93 eV off (root mean square). Half of the valence offsets were within 0.38 eV, but 19 missed by over 1 eV, and the worst by 3.9 eV. Sorted afterwards, those with a face that is said to be made neutral by a partly filled plane, or with a warning of a field, did no better than predicting no change, and those with a gap of over 6 eV were about 1.2 eV off. The work and the dipole are unchecked. About a fifth of the library was added after this comparison: most of its magnets, ordered alloys and semimetals, every crystal of over 24 atoms, and those with Pr, Nd or a noble gas.", "properties": {"valence offset": {"bar": "missed, with a mean error in a change of 0.92 eV, against a bar of 0.35 and 1.76 for predicting no change", "least_change_taken_as_resolved": "0.95 eV"}, "conduction offset": {"bar": "missed, with a mean error in a change of 0.70 eV, against a bar of 0.35 and 1.42 for predicting no change", "least_change_taken_as_resolved": "0.95 eV"}}}, "warnings": ["The 4f electrons of Nd are held in the core, as for a trivalent atom, by pslibrary's PAW files with an added f projector that was set by agreement with VASP.", "In real NdRhO₃, 4f levels can lie inside this gap, which may then be narrower, and neither code has them.", "Nothing tests how far the two crystals would react in time, or whether this interface could be grown. Other faces, endings or oxygen contents can give very different values."], "caution": "Some of these results are doubtful; see the notes after them.", "substrate": {"formula": "NdRhO3", "space_group": "Pnma", "lattice_lengths_A": [5.823, 7.769, 5.342], "face": "(001)", "cells_in_the_ending": 1, "outer_planes_before_relaxing": "O₂, O at 0.4 Å, Nd₂Rh₂ at 1.0 Å, O at 1.6 Å", "on_the_relaxed_bare_face": "each element's outermost atom lies at a depth of 0.0 Å for O, 0.7 Å for Nd and 1.0 Å for Rh", "hse06_gap_eV": 2.26, "r2scan_rvv10_gap_without_spin_orbit_coupling_eV": 0.92, "spin_orbit_coupling_included": true, "bare_ionisation_energy_eV": 5.75, "bare_electron_affinity_eV": 3.49}, "film": {"formula": "Si3N4", "space_group": "P6_3/m", "lattice_lengths_A": [7.597, 7.597, 2.903], "face": "(10-10)", "cells_in_the_ending": 1, "outer_planes_before_relaxing": "Si, N₃ at 0.6 Å, Si at 1.1 Å, Si at 1.5 Å", "on_the_relaxed_bare_face": "each element's outermost atom lies at a depth of 0.0 Å for N and 0.2 Å for Si", "note": "The lattice lengths are the unstrained crystal's, and the bare levels the strained film's.", "hse06_gap_eV": 5.79, "r2scan_rvv10_gap_without_spin_orbit_coupling_eV": 4.97, "spin_orbit_coupling_included": false, "bare_ionisation_energy_eV": 7.01, "bare_electron_affinity_eV": 1.22}, "fit": "2 cells of Si₃N₄(10-10) on 1 of NdRhO₃(001), with [0001] along [100], in 45.2 Å² and 174 atoms; the film is strained by +2.3% and +0.3% in the plane and −1.0% along its normal", "values": {"valence_offset_eV": -0.44, "conduction_offset_eV": 3.09, "work_of_separation_J_per_m2": 2.32, "shortest_distance_across_A": 1.63, "interface_dipole_eV": 0.83, "alignment": "straddling (type I), with the lower conduction edge in NdRhO₃ and the higher valence edge in NdRhO₃"}, "standard_errors": {"valence_offset_eV": 0.09, "conduction_offset_eV": 0.09, "interface_dipole_eV": 0.09}, "definitions": {"valence_offset_eV": "The film's valence edge less the substrate's.", "conduction_offset_eV": "The film's conduction edge less the substrate's.", "work_of_separation_J_per_m2": "The energy to part the interface into two relaxed slabs, with the film still strained.", "shortest_distance_across_A": "The shortest distance between an atom of the substrate and one of the film.", "interface_dipole_eV": "How far joining raises the film's levels against the substrate's, from where a common vacuum level puts them.", "standard_errors": "Rough allowances for tied endings, a field in a slab, charge in r²SCAN's bands or a semimetal's gap on the k-mesh. They aren't statistical, and leave out the method's own error."}, "search": ["the learned potential PET-MAD, with D3's dispersion, relaxed 32 placings, and has a work of separation of 2.19 J/m² for this one", "NdRhO₃ ends, before relaxing and in one cell of its face, in O₂, O at 0.4 Å, Nd₂Rh₂ at 1.0 Å, O at 1.6 Å", "Si₃N₄ ends, before relaxing and in one cell of its face, in Si, N₃ at 0.6 Å, Si at 1.1 Å, Si at 1.5 Å", "the potential has no spin, and was given La in place of Nd"], "other_endings": [], "bonding": "shortest distance across 1.63 Å (Si–O, the film's atom first); contacts within 1.17 times their covalent radii and 0.7 Å of both atoms' shortest: Si–O 2.2 per nm² at 1.63 Å, N–Rh 2.2 per nm² at 2.00 Å, Si–Rh 2.2 per nm² at 2.28 Å, N–Nd 6.6 per nm² at 2.87–3.11 Å, Si–Nd 2.2 per nm² at 3.57 Å", "structure": {"cell_A": [[5.823, 0.0, 0.0], [0.0, 7.769, 0.0], [0.0, 0.0, 56.0]], "symbols": "O O O Nd Rh Rh Nd O O O O O O Nd Rh Rh Nd O O O O O O Nd Rh Rh Nd O O O O O O Nd Rh Rh Nd O O O O O O Nd Rh Rh Nd O O O O O O Nd Rh Rh Nd O O O O O O Nd Rh Rh Nd O O O O O O Nd Rh Rh Nd O O O O O O Nd Rh Rh Nd O O O Si N N N Si Si N N Si Si N N N Si Si N N N Si Si N N Si Si N N N Si Si N N N Si Si N N Si Si N N N Si Si N N N Si Si N N Si Si N N N Si Si N N N Si Si N N Si Si N N N Si Si N N N Si Si N N Si Si N N N Si", "substrate_atoms": 90, "positions_from_the_learned_potential_A": [[1.85, 3.72, 6.74], [1.85, 0.17, 6.74], [0.11, 5.83, 7.25], [3.1, 1.95, 7.5], [0.15, 7.76, 7.76], [0.15, 3.9, 7.76], [2.55, 5.83, 7.57], [5.56, 1.94, 7.95], [4.07, 4.23, 8.65], [4.07, 7.43, 8.65], [1.17, 4.27, 9.44], [1.19, 7.37, 9.43], [2.72, 1.94, 9.78], [5.37, 5.83, 10.22], [2.93, 0.0, 10.36], [2.93, 3.88, 10.36], [0.37, 1.94, 10.41], [3.08, 5.83, 10.94], [4.7, 3.51, 11.38], [4.71, 0.37, 11.38], [1.77, 3.48, 12.09], [1.77, 0.41, 12.09], [0.19, 5.83, 12.49], [3.36, 1.94, 12.94], [0.0, 0.0, 13.08], [0.0, 3.88, 13.08], [2.47, 5.83, 13.21], [5.63, 1.94, 13.67], [4.05, 4.29, 14.07], [4.05, 7.36, 14.07], [1.14, 4.29, 14.76], [1.14, 7.36, 14.76], [2.72, 1.94, 15.16], [5.38, 5.83, 15.62], [2.91, 0.0, 15.75], [2.91, 3.88, 15.75], [0.45, 1.94, 15.88], [3.11, 5.83, 16.34], [4.68, 3.48, 16.74], [4.68, 0.41, 16.74], [1.77, 3.48, 17.44], [1.77, 0.41, 17.44], [0.19, 5.83, 17.83], [3.36, 1.94, 18.29], [0.0, 0.0, 18.42], [0.0, 3.88, 18.42], [2.47, 5.83, 18.56], [5.63, 1.94, 19.01], [4.05, 4.29, 19.41], [4.05, 7.36, 19.41], [1.14, 4.29, 20.11], [1.14, 7.36, 20.11], [2.72, 1.94, 20.51], [5.38, 5.83, 20.96], [2.91, 0.0, 21.09], [2.91, 3.88, 21.09], [0.45, 1.94, 21.23], [3.11, 5.83, 21.68], [4.68, 3.48, 22.08], [4.68, 0.41, 22.08], [1.77, 3.48, 22.78], [1.77, 0.41, 22.78], [0.19, 5.83, 23.18], [3.36, 1.94, 23.63], [0.0, 0.0, 23.76], [0.0, 3.88, 23.76], [2.47, 5.83, 23.9], [5.63, 1.94, 24.35], [4.08, 4.29, 24.79], [4.06, 7.38, 24.77], [1.14, 4.26, 25.46], [1.1, 7.38, 25.45], [2.73, 1.95, 25.93], [5.45, 5.83, 26.51], [2.92, 7.76, 26.42], [2.94, 3.89, 26.47], [0.39, 1.95, 26.7], [3.06, 5.83, 27.01], [4.7, 3.6, 27.48], [4.61, 0.34, 27.4], [1.76, 3.58, 28.17], [1.83, 0.3, 28.2], [0.14, 5.81, 28.9], [3.34, 1.94, 29.01], [0.16, 7.74, 29.36], [5.68, 3.91, 29.52], [2.52, 5.7, 29.28], [5.68, 1.94, 29.29], [3.9, 4.07, 29.97], [4.07, 7.51, 30.06], [5.45, 0.16, 49.04], [1.08, 3.85, 49.26], [1.09, 0.98, 49.07], [5.45, 6.3, 48.98], [1.08, 5.33, 48.58], [1.09, 2.62, 48.19], [5.45, 2.39, 47.24], [1.08, 5.33, 46.82], [5.45, 5.29, 45.88], [5.45, 2.27, 45.51], [1.09, 1.42, 45.07], [5.45, 6.75, 44.93], [5.45, 3.89, 44.86], [1.09, 7.57, 44.43], [5.45, 4.08, 43.13], [1.09, 7.77, 42.71], [1.09, 4.91, 42.64], [5.45, 2.46, 42.47], [1.09, 1.6, 42.04], [1.09, 6.37, 41.67], [5.45, 6.35, 40.73], [1.09, 1.42, 40.32], [5.45, 1.4, 39.37], [5.45, 6.17, 39.0], [1.09, 5.31, 38.57], [5.45, 2.86, 38.41], [5.45, 0.0, 38.34], [1.09, 3.69, 37.92], [5.45, 0.2, 36.62], [1.08, 3.87, 36.21], [1.08, 1.02, 36.12], [5.45, 6.34, 35.99], [1.08, 5.49, 35.56], [1.08, 2.49, 35.15], [5.45, 2.5, 34.18], [1.08, 5.3, 33.86], [5.47, 5.28, 32.88], [5.48, 2.43, 32.42], [1.11, 1.53, 32.04], [5.43, 6.89, 32.24], [5.65, 3.99, 31.75], [1.0, 7.66, 31.57], [2.54, 0.16, 49.04], [3.99, 3.85, 49.26], [4.0, 0.98, 49.07], [2.54, 6.3, 48.98], [4.0, 5.33, 48.58], [4.0, 2.62, 48.19], [2.54, 2.39, 47.24], [4.0, 5.33, 46.82], [2.54, 5.29, 45.88], [2.54, 2.27, 45.51], [4.0, 1.42, 45.07], [2.54, 6.75, 44.93], [2.54, 3.89, 44.86], [4.0, 7.57, 44.43], [2.54, 4.08, 43.13], [4.0, 7.77, 42.71], [4.0, 4.91, 42.64], [2.54, 2.46, 42.47], [4.0, 1.6, 42.04], [4.0, 6.37, 41.67], [2.54, 6.35, 40.73], [4.0, 1.42, 40.32], [2.54, 1.4, 39.37], [2.54, 6.17, 39.0], [4.0, 5.31, 38.57], [2.54, 2.86, 38.41], [2.54, 0.0, 38.34], [4.0, 3.69, 37.92], [2.54, 0.2, 36.62], [4.0, 3.88, 36.2], [4.0, 1.03, 36.12], [2.54, 6.34, 35.98], [4.0, 5.48, 35.54], [4.0, 2.49, 35.15], [2.54, 2.46, 34.23], [3.99, 5.27, 33.82], [2.52, 5.28, 32.9], [2.53, 2.45, 32.49], [3.98, 1.58, 31.99], [2.48, 6.84, 32.01], [2.45, 3.99, 31.82], [3.99, 7.64, 31.68]], "relaxed_positions_A": [[1.85, 3.72, 6.74], [1.85, 0.17, 6.74], [0.11, 5.83, 7.25], [3.1, 1.95, 7.5], [0.15, 7.76, 7.76], [0.15, 3.9, 7.76], [2.55, 5.83, 7.57], [5.56, 1.94, 7.95], [4.07, 4.23, 8.65], [4.07, 7.43, 8.65], [1.17, 4.27, 9.44], [1.19, 7.37, 9.43], [2.72, 1.94, 9.78], [5.37, 5.83, 10.22], [2.93, 0.0, 10.36], [2.93, 3.88, 10.36], [0.37, 1.94, 10.41], [3.08, 5.83, 10.94], [4.7, 3.51, 11.38], [4.71, 0.37, 11.38], [1.77, 3.48, 12.09], [1.77, 0.41, 12.09], [0.19, 5.83, 12.49], [3.36, 1.94, 12.94], [0.0, 0.0, 13.08], [0.0, 3.88, 13.08], [2.47, 5.83, 13.21], [5.63, 1.94, 13.67], [4.05, 4.29, 14.07], [4.05, 7.36, 14.07], [1.14, 4.29, 14.76], [1.14, 7.36, 14.76], [2.72, 1.94, 15.16], [5.38, 5.83, 15.62], [2.91, 0.0, 15.75], [2.91, 3.88, 15.75], [0.45, 1.94, 15.88], [3.11, 5.83, 16.34], [4.68, 3.48, 16.74], [4.68, 0.41, 16.74], [1.77, 3.48, 17.44], [1.77, 0.41, 17.44], [0.19, 5.83, 17.83], [3.36, 1.94, 18.29], [0.0, 0.0, 18.42], [0.0, 3.88, 18.42], [2.47, 5.83, 18.56], [5.63, 1.94, 19.01], [4.05, 4.29, 19.41], [4.05, 7.36, 19.41], [1.14, 4.29, 20.11], [1.14, 7.36, 20.11], [2.72, 1.94, 20.51], [5.38, 5.83, 20.96], [2.91, 0.0, 21.09], [2.91, 3.88, 21.09], [0.45, 1.94, 21.23], [3.11, 5.83, 21.68], [4.68, 3.48, 22.08], [4.68, 0.41, 22.08], [1.77, 3.48, 22.78], [1.77, 0.41, 22.78], [0.19, 5.83, 23.18], [3.36, 1.94, 23.63], [0.0, 0.0, 23.76], [0.0, 3.88, 23.76], [2.47, 5.83, 23.9], [5.63, 1.94, 24.35], [4.03, 4.26, 24.63], [4.04, 7.4, 24.67], [1.12, 4.3, 25.42], [1.13, 7.33, 25.46], [2.7, 1.91, 25.84], [5.57, 5.76, 26.64], [2.99, 7.74, 26.37], [2.95, 3.86, 26.31], [0.5, 1.92, 26.65], [3.22, 5.8, 26.9], [4.64, 3.42, 27.1], [4.73, 0.32, 27.33], [1.87, 3.59, 28.1], [1.99, 0.32, 28.18], [0.49, 5.84, 28.97], [3.57, 2.01, 28.82], [0.3, 7.8, 29.27], [6.21, 3.94, 29.89], [2.79, 5.74, 29.18], [5.88, 1.99, 29.28], [4.45, 4.18, 29.3], [4.17, 7.58, 29.92], [5.39, 0.19, 48.92], [1.02, 3.87, 49.14], [1.02, 1.01, 48.95], [5.39, 6.32, 48.86], [1.02, 5.35, 48.46], [1.02, 2.64, 48.07], [5.39, 2.42, 47.12], [1.02, 5.36, 46.7], [5.39, 5.32, 45.76], [5.39, 2.3, 45.39], [1.02, 1.45, 44.95], [5.39, 6.78, 44.81], [5.39, 3.91, 44.73], [1.02, 7.6, 44.31], [5.39, 4.11, 43.01], [1.02, 7.79, 42.59], [1.02, 4.93, 42.52], [5.39, 2.49, 42.35], [1.02, 1.63, 41.92], [1.02, 6.39, 41.55], [5.39, 6.37, 40.61], [1.02, 1.44, 40.2], [5.39, 1.43, 39.25], [5.39, 6.19, 38.88], [1.02, 5.33, 38.45], [5.39, 2.89, 38.29], [5.39, 0.03, 38.22], [1.02, 3.71, 37.8], [5.39, 0.22, 36.5], [1.02, 3.9, 36.09], [1.02, 1.05, 36.0], [5.39, 6.37, 35.83], [1.03, 5.51, 35.42], [1.03, 2.51, 35.03], [5.38, 2.49, 34.1], [1.05, 5.29, 33.72], [5.4, 5.31, 32.8], [5.4, 2.4, 32.37], [1.04, 1.53, 31.99], [5.41, 6.9, 32.12], [5.43, 3.98, 31.74], [0.99, 7.67, 31.44], [2.48, 0.19, 48.92], [3.93, 3.87, 49.14], [3.93, 1.01, 48.95], [2.48, 6.32, 48.86], [3.93, 5.35, 48.46], [3.93, 2.64, 48.07], [2.48, 2.42, 47.12], [3.93, 5.36, 46.7], [2.48, 5.32, 45.76], [2.48, 2.3, 45.39], [3.93, 1.45, 44.95], [2.48, 6.78, 44.81], [2.48, 3.91, 44.73], [3.93, 7.6, 44.31], [2.48, 4.11, 43.01], [3.93, 7.79, 42.59], [3.93, 4.93, 42.52], [2.48, 2.49, 42.35], [3.93, 1.63, 41.92], [3.93, 6.39, 41.55], [2.48, 6.37, 40.61], [3.93, 1.44, 40.2], [2.48, 1.43, 39.25], [2.48, 6.19, 38.88], [3.93, 5.33, 38.45], [2.48, 2.89, 38.29], [2.48, 0.03, 38.22], [3.93, 3.71, 37.8], [2.48, 0.22, 36.5], [3.93, 3.91, 36.09], [3.93, 1.05, 36.01], [2.48, 6.37, 35.86], [3.92, 5.5, 35.4], [3.93, 2.52, 35.04], [2.48, 2.53, 34.08], [3.9, 5.26, 33.68], [2.46, 5.25, 32.7], [2.46, 2.46, 32.33], [3.91, 1.58, 31.88], [2.48, 6.82, 31.83], [2.38, 3.99, 31.53], [3.98, 7.65, 31.54]], "largest_force_eV_per_A": 0.079}, "notes_on_the_results": {"warnings": ["The slab of NdRhO₃ carries a field, by which its levels are put 0.22 eV higher at the interface than in its middle. The values are less sure for that.", "Alone, the slab of NdRhO₃ has states deep in its gap, as a face that isn't fully reconstructed does. Its bare levels, the dipole and the work may therefore be far from a real surface's, and so may the line-up where the crystals hardly bond.", "The slab of Si₃N₄ carries a field, by which its levels are put 0.53 eV higher at the interface than in its middle. The values are less sure for that.", "Alone, the slab of Si₃N₄ has states deep in its gap, as a face that isn't fully reconstructed does. Its bare levels, the dipole and the work may therefore be far from a real surface's, and so may the line-up where the crystals hardly bond.", "The joined cell has next to no gap in r²SCAN, so the offsets depend on how the states there are filled."]}, "run_times": ["structure search with the learned potential PET-MAD and D3 (174 atoms): 491 s on 16 vCPUs (AMD EPYC).", "r²SCAN+rVV10 potentials and edges of a bulk crystal in our DFT code, 2 runs (14 to 20 atoms): 7 s each on 16 vCPUs (AMD EPYC).", "HSE06 band edges of a bulk crystal in our DFT code (20 atoms): 101 s on 60 vCPUs (Intel Xeon).", "HSE06 band edges of a bulk crystal in our DFT code (14 atoms): 12 s on 16 vCPUs (AMD EPYC).", "r²SCAN+rVV10 relaxation of a slab in our DFT code, 3 runs (84 to 174 atoms): 108 to 1,386 s each on 16 vCPUs (AMD EPYC, Intel Xeon).", "r²SCAN+rVV10 single point of a slab in our DFT code, 3 runs (84 to 174 atoms): 58 to 202 s each on 16 vCPUs (AMD EPYC, Intel Xeon)."]}